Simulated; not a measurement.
{"material": "I4/mmm Mn₃Ga(001) on Pm-3m SrTiO₃(100)", "family": "metals on semiconductors and insulators", "design": {"substrate": "SrTiO3", "film": "Mn3Ga", "fit": 1}, "method": "One abrupt interface between two stoichiometric slabs in vacuum, at 0 K, with the film strained to the substrate. Indices are on the axes of each space group's standard setting. Each crystal was relaxed beforehand in r²SCAN+rVV10 in VASP. The learned potential PET-MAD ranked its faces and endings, and with D3 chose the arrangement, and but for magnetic metals and some other magnets set the film's thinning and inner displacements and each slab's far face, which DFT holds as they are. r²SCAN+rVV10 in our DFT code (PAW, 480 eV, dipole correction) relaxed up to 6 Å on each side of the interface, and the same atoms of each slab alone, for up to three pairs of endings. The values are those of the pair with the highest work of separation less the cost of its two cuts, which is the potential's less what the bare slabs gain in DFT. Band edges are those of the unstrained bulk crystals in HSE06, plus any spin–orbit shift from r²SCAN in VASP, lined up by the atoms' potentials in each slab's middle, and followed to the interface along any field there.", "check_against_measurements": {"summary": "The barriers were compared with published measurements on 249 pairs, whatever face was measured and with a pair's two barriers related by its measured gap, and were 0.45 eV off for electrons and 0.53 for holes (root mean square), with the largest misses on wide gaps. Their differences between two substrates under one metal beat predicting none, though for electrons only narrowly without the gaps of over 5 eV, but those between two metals on one substrate didn't: they were 0.44 eV off against 0.38, though 70% of those measured at 0.2 eV or more had the right sign. The works were compared with those of 62 pairs, mostly from liquid drops on ceramics or glass and then raised by 28% (the median by which the solid metals' calculated surface energies exceed their liquids' measured surface tensions), and were 0.76 J/m² too high on average, most of all on nitrides, SiC and diamond, and their differences were worse than predicting none (1.04 against 0.54 J/m²). The dipole is unchecked. Where two metals' barriers were calculated to differ by 0.65 eV or more, the measured difference was typically a third of that, so a ranking of metals is the calculation's, and may not hold in real contacts. The 25 electron barriers that were calculated at 0.6 eV or less, with 1.5 eV or more for holes, were 0.5 eV too low on average. About a fifth of the library was added after this comparison: most of its magnets, ordered alloys and semimetals, every crystal of over 24 atoms, and those with Pr, Nd or a noble gas. Eleven electron barriers with those metals, seven of them Cr's, were then 0.77 eV off, or 0.43 without Cr on BN, which was 2.2 eV too low. Three more were stopped unfinished.", "properties": {"electron barrier": {"bar": "missed, with an error in a change of substrate of 0.63 eV, against a bar of 0.40 and 1.31 for predicting no change", "least_change_taken_as_resolved": "0.65 eV"}, "hole barrier": {"bar": "missed, with an error in a change of substrate of 0.80 eV, against a bar of 0.40 and 1.71 for predicting no change", "least_change_taken_as_resolved": "0.8 eV"}}, "failed": {"a barrier's change between two metals on one substrate": "an error of 0.44 eV, against a bar of 0.40 and 0.38 for predicting no change", "work of separation": "an error in a change of 1.04 J/m², against a bar of 0.45 and 0.54 for predicting no change"}}, "known_limit": "Against measurements of liquid metals on crystals with a gap, this method's works of separation did worse than predicting no change. They are those of ideal, clean faces, and can be many times the measured ones, above all on diamond, SiC and nitrides.", "warnings": ["r²SCAN often makes a magnetic metal's moments too large, as it may Mn₃Ga's.", "Nothing tests how far the two crystals would react in time, or whether this interface could be grown. Other faces, endings or oxygen contents can give very different values."], "caution": "Some of these results are doubtful; see the notes after them.", "substrate": {"formula": "SrTiO3", "space_group": "Pm-3m", "lattice_lengths_A": [3.902, 3.902, 3.902], "face": "(100)", "cells_in_the_ending": 1, "outer_planes_before_relaxing": "TiO₂, SrO at 2.0 Å", "on_the_relaxed_bare_face": "each element's outermost atom lies at a depth of 0.0 Å for O, 0.1 Å for Ti and 1.8 Å for Sr", "hse06_gap_eV": 3.34, "r2scan_rvv10_gap_without_spin_orbit_coupling_eV": 2.27, "spin_orbit_coupling_included": true, "bare_ionisation_energy_eV": 7.14, "bare_electron_affinity_eV": 3.81}, "film": {"formula": "Mn3Ga", "space_group": "I4/mmm", "lattice_lengths_A": [3.802, 3.802, 7.279], "face": "(001)", "cells_in_the_ending": 1, "outer_planes_before_relaxing": "Mn₂, MnGa at 1.8 Å", "on_the_relaxed_bare_face": "each element's outermost atom lies at a depth of 0.0 Å for Mn and 1.9 Å for Ga", "note": "The lattice lengths are the unstrained crystal's, and the bare levels the strained film's.", "bare_work_function_eV": 4.2}, "fit": "1 cell of Mn₃Ga(001) on 1 of SrTiO₃(100), with [010] along [010], in 15.2 Å² and 41 atoms; the film is strained by +2.6% and +2.6% in the plane and −2.9% along its normal", "values": {"electron_barrier_eV": 0.39, "hole_barrier_eV": 2.94, "work_of_separation_J_per_m2": 2.56, "shortest_distance_across_A": 1.96, "interface_dipole_eV": 0.0}, "standard_errors": {"electron_barrier_eV": 0.2, "hole_barrier_eV": 0.2, "interface_dipole_eV": 0.2}, "definitions": {"electron_barrier_eV": "The substrate's conduction edge less the Fermi level.", "hole_barrier_eV": "The Fermi level less the substrate's valence edge.", "work_of_separation_J_per_m2": "The energy to part the interface into two relaxed slabs, with the film still strained.", "shortest_distance_across_A": "The shortest distance between an atom of the substrate and one of the film.", "interface_dipole_eV": "How far joining raises the film's levels against the substrate's, from where a common vacuum level puts them.", "standard_errors": "Rough allowances for tied endings, a field in a slab, charge in r²SCAN's bands or a semimetal's gap on the k-mesh. They aren't statistical, and leave out the method's own error."}, "search": ["the learned potential PET-MAD, with D3's dispersion, relaxed 32 placings of 4 pairs of endings, and has a work of separation of 4.09 J/m² for this one", "SrTiO₃ ends, before relaxing and in one cell of its face, in TiO₂, SrO at 2.0 Å", "Mn₃Ga ends, before relaxing and in one cell of its face, in Mn₂, MnGa at 1.8 Å", "the potential has no spin, and was given V in place of Mn", "in the search, magnetic Mn₃Ga kept its bulk's structure throughout"], "other_endings": [], "bonding": "shortest distance across 1.96 Å (Mn–O, the film's atom first); contacts within 1.17 times their covalent radii and 0.7 Å of both atoms' shortest: Mn–O 13.1 per nm² at 1.96 Å", "magnetism": ["bulk Mn₃Ga is ferrimagnetic, with 3.7 µB on Mn (opposed) and 2.9 µB on Mn and 2.0 µB for each formula unit, which came lowest from 10 collinear starts in VASP's r²SCAN before it was relaxed, by 82 meV for each magnetic atom; longer and non-collinear orders weren't tried, and the real crystal's may differ", "in our DFT code's spheres, which differ from VASP's, its magnetic atoms nearest the interface have 2.8 µB on Mn, against 4.0 µB on Mn at the bare face; inside the slab they have 3.0 to 3.7 µB on Mn", "with spins started as in the bulk, the joined cell has 8.1 µB, and its parts 10.2"], "moments_of_the_structures_atoms_bohr_magnetons": [-0.0, -0.0, -0.0, 0.0, 0.0, -0.0, -0.0, -0.0, 0.0, 0.0, -0.0, 0.0, -0.01, 0.0, 0.0, -0.0, 0.0, -0.04, 0.0, 0.0, 0.0, 0.0, -0.19, 0.04, 0.04, -4.02, 0.05, 2.86, 2.86, -3.64, -0.09, 2.98, 2.98, -3.69, -0.09, 2.93, 2.93, -3.73, -0.11, 2.8, 2.8], "structure": {"cell_A": [[3.902, 0.0, 0.0], [0.0, 3.902, 0.0], [0.0, 0.0, 46.08]], "symbols": "Sr O Ti O O Sr O Ti O O Sr O Ti O O Sr O Ti O O Sr O Ti O O Mn Ga Mn Mn Mn Ga Mn Mn Mn Ga Mn Mn Mn Ga Mn Mn", "substrate_atoms": 25, "positions_from_the_learned_potential_A": [[0.0, 0.0, 7.3], [1.95, 1.95, 7.1], [1.95, 1.95, 9.0], [3.9, 1.95, 9.04], [1.95, 3.9, 9.04], [0.0, 0.0, 11.05], [1.95, 1.95, 11.01], [1.95, 1.95, 12.94], [0.0, 1.95, 12.94], [1.95, 0.0, 12.94], [0.0, 0.0, 14.89], [1.95, 1.95, 14.89], [1.95, 1.95, 16.85], [0.0, 1.95, 16.85], [1.95, 0.0, 16.85], [0.0, 0.0, 18.8], [1.95, 1.95, 18.8], [1.94, 1.95, 20.72], [0.01, 1.95, 20.76], [1.96, 0.0, 20.76], [3.9, 0.0, 22.65], [1.96, 1.95, 22.69], [1.95, 1.96, 24.62], [0.0, 1.96, 24.68], [1.95, 0.01, 24.68], [3.9, 0.01, 38.98], [1.95, 1.96, 38.98], [1.95, 0.01, 37.22], [3.9, 1.96, 37.22], [1.95, 1.96, 35.45], [3.9, 0.01, 35.45], [3.9, 1.96, 33.68], [1.95, 0.01, 33.68], [3.9, 0.01, 31.91], [1.95, 1.96, 31.91], [1.95, 0.01, 30.15], [3.9, 1.96, 30.15], [1.95, 1.96, 28.38], [3.9, 0.01, 28.38], [3.9, 1.96, 26.61], [1.95, 0.01, 26.61]], "relaxed_positions_A": [[0.0, 0.0, 7.3], [1.95, 1.95, 7.1], [1.95, 1.95, 9.0], [3.9, 1.95, 9.04], [1.95, 3.9, 9.04], [0.0, 0.0, 11.05], [1.95, 1.95, 11.01], [1.95, 1.95, 12.94], [0.0, 1.95, 12.94], [1.95, 0.0, 12.94], [0.0, 0.0, 14.89], [1.95, 1.95, 14.89], [1.95, 1.95, 16.85], [0.0, 1.95, 16.85], [1.95, 0.0, 16.85], [0.0, 0.0, 18.8], [1.95, 1.95, 18.8], [1.95, 1.95, 20.73], [0.0, 1.95, 20.75], [1.95, 0.0, 20.75], [3.9, 0.0, 22.69], [1.95, 1.95, 22.69], [1.95, 1.96, 24.6], [0.0, 1.96, 24.67], [1.95, 0.01, 24.67], [3.9, 0.01, 39.0], [1.95, 1.96, 39.0], [1.95, 0.01, 37.23], [3.9, 1.96, 37.23], [1.95, 1.96, 35.46], [3.9, 0.01, 35.46], [3.9, 1.96, 33.7], [1.95, 0.01, 33.7], [3.9, 0.01, 31.93], [1.95, 1.96, 31.93], [1.95, 0.01, 30.16], [3.9, 1.96, 30.16], [1.95, 1.96, 28.39], [3.9, 0.01, 28.38], [3.9, 1.96, 26.63], [1.95, 0.01, 26.63]], "largest_force_eV_per_A": 0.02}, "notes_on_the_results": {"warnings": ["The Fermi level has reached r²SCAN's own conduction band, whose carriers hold it back, so the barriers are less sure. The edges are read just behind the relaxed atoms."]}, "run_times": ["structure search with the learned potential PET-MAD and D3 (41 atoms): 126 s on 16 vCPUs (AMD EPYC).", "r²SCAN+rVV10 potentials and edges of a bulk crystal in our DFT code (5 atoms): 4 s on 16 vCPUs (AMD EPYC).", "HSE06 band edges of a bulk crystal in our DFT code (5 atoms): 5 s on 16 vCPUs (Intel Xeon).", "r²SCAN+rVV10 relaxation of a slab in our DFT code, 3 runs (16 to 41 atoms): 40 to 136 s each on 16 vCPUs (AMD EPYC).", "r²SCAN+rVV10 single point of a slab in our DFT code, 3 runs (16 to 41 atoms): 15 to 145 s each on 16 vCPUs (AMD EPYC)."]}